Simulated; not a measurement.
{"property": "how strain changes a point defect's energies", "host": "crystalline InGaZnO4 with Ga and Zn ordered", "formula": "InGaZnO4", "defect": "F on a site of O", "symbol": "F_O", "method": "Plane-wave PAW DFT, in a supercell of 168 sites with one k-point away from Γ, Gaussian smearing of 0.01 eV and no symmetry, at 0 K and without vibrations, dispersion or spin–orbit coupling. Each charge starts from its own lowest site, structure and spin, which a search of many sites, rebonded shapes and random moves had found in r²SCAN and HSE06, without strain and with an older build. HSE06 relaxed the atoms to 0.005 eV/Å without strain, and to 0.01 at each strain of the series. DD-r²SCAN and r²SCAN each moved the atoms again, without strain. Each method has its own lattice and elastic constants, and its cutoff's middle is 510 eV in HSE06, 570 eV in DD-r²SCAN and 570 eV in r²SCAN. DD-r²SCAN is a dielectric-dependent global hybrid on r²SCAN, whose 24.7% of exact exchange is the inverse of r²SCAN's optical permittivity. Each relaxed cell was searched for lower electronic states. A strained one starts from the unstrained structure and magnetic order, so another form may come lower under strain. Dipoles come from the stress less the perfect supercell's, averaged over the defect's own symmetry. Charged formation energies have Kumagai and Oba's correction, with r²SCAN's static permittivity and its slope in the strain. Their dipoles take the band edge's own slope, in place of the program's estimated offset.", "known_error": "Against measurements, and as a share of their mean size, HSE06 missed the volumes of 12 dopants in Si, Ge, GaAs and diamond by 20% on average, the pressure shifts of 16 levels in Si, Ge, GaAs and InP by 19%, and the traceless dipoles of 6 defects in Si and diamond by 26%, with every clear sign right. Most of those levels' shifts are largely the band's own. No other host was checked, and so no oxide or nitride.", "definitions": "Strain and stress are positive in tension. The conventional cell's a lies along x and its b in the plane of x and y, and tensors are listed as xx, yy, zz, yz, xz and xy. The elastic dipole is minus the formation energy's slope in the strain, with the atoms' chemical potentials fixed. The relaxation volume is that energy's slope in the pressure, where 1 Å³ is 6.24 meV/GPa. It's the crystal's change of volume at a fixed number of sites. An atom's listed neighbours are only its nearest, and may leave out bonds that are over about a tenth longer. A charged defect's values depend on where its electrons go, and have the Fermi level tied to the valence band's top unless they name the conduction band. Where a strain splits either edge, dipoles and slopes take its mean, while the series takes the highest valence state and the lowest conduction one. Under biaxial strain the crystal is a film on the named plane with a free face, and under uniaxial stress a bar along the named direction with free sides, both by linear elasticity. The values hold only for the printed form and its copies under the host's symmetry. Any form on an unlike site or along an unlike bond wasn't strained, though it can lie close in energy and have slopes of the other sign.", "notes": [], "host_crystal": {"space_group": "P2/m", "a_b_c_Å": {"HSE06": [5.751, 3.292, 8.862], "DD-r²SCAN": [5.718, 3.272, 8.774], "r²SCAN": [5.758, 3.296, 8.828]}, "β_in_HSE06_degrees": 103.1, "volume_per_atom_Å3": {"HSE06": 11.67, "DD-r²SCAN": 11.42, "r²SCAN": 11.65}, "bulk_modulus_GPa": {"HSE06": 171, "DD-r²SCAN": 189, "r²SCAN": 176}, "elastic_constants_in_HSE06_GPa": {"C11": 278, "C12": 146, "C13": 133, "C15": 8, "C22": 283, "C23": 132, "C25": -10, "C33": 206, "C35": 2, "C44": 73, "C46": -11, "C55": 71, "C66": 66}, "band_gap_eV": {"HSE06": 3.03, "DD-r²SCAN": 4.2, "r²SCAN": 1.79}, "gap_under_pressure_meV_per_GPa": {"HSE06": 23.1, "DD-r²SCAN": 23.0, "r²SCAN": 19.7}, "dipole_to_add_per_unit_charge_for_the_conduction_band_in_HSE06_eV": [6.1, 8.3, 1.0, 0.0, 0.0, 0.0]}, "states": [{"charge": 1, "net_spin_μB": 0, "structure_in_HSE06": {"point_group_within_0.1_Å": "m", "in_words": "One F has 1 Zn at 2.18 Å and 3 In at 2.29 to 2.31 Å, and lies on a site of O, which in the perfect crystal has 4 neighbours at a mean 2.12 Å.", "nearest_atoms_Å": ["F 0.00 0.00 0.00", "Zn -0.04 0.00 2.18", "In 1.98 0.00 -1.15", "In -1.02 -1.72 -1.14", "In -1.03 1.73 -1.15"]}, "Bader_charges_and_volumes_in_HSE06": "F -0.82 e and 12.4 Å³; the perfect host's Ga +1.99 e and 8.0 Å³; the perfect host's In +1.98 e and 11.6 Å³; the perfect host's O -1.33 e and 13.1 Å³; the perfect host's Zn +1.35 e and 9.8 Å³", "elastic_dipole_eV": {"HSE06": [2.8, 1.5, 6.9, 0.0, -0.4, 0.0], "DD-r²SCAN": [2.9, 1.5, 6.6, 0.0, -0.5, 0.0], "r²SCAN": [3.0, 1.9, 7.0, 0.0, -0.7, 0.0]}, "relaxation_volume_Å3": {"HSE06": 4.3, "DD-r²SCAN": 3.7, "r²SCAN": 4.2}, "relaxation_volume_with_the_Fermi_level_at_the_conduction_band_Å3": {"HSE06": 8.0, "DD-r²SCAN": 7.4, "r²SCAN": 7.4}, "slopes_of_the_formation_energy": {"meV_per_%_of_biaxial_strain": {"(0 0 1)": {"HSE06": 46, "DD-r²SCAN": 38, "r²SCAN": 38}}, "meV_per_%_of_strain_under_uniaxial_stress": {"[1 0 0]": {"HSE06": 7, "DD-r²SCAN": 3, "r²SCAN": 4}}}}], "agreement_of_the_methods": "Each of the defect's volumes and slopes has 3 methods. Of the 3 that aren't close to zero, they agree on every sign, and their range is a median 14% of the largest size.", "series_in_HSE06": {"hydrostatic_pressure": {"volume_change_%": [-1.5, 0.0, 1.5], "pressure_GPa": [2.68, 0.0, -2.45], "band_gap_eV": [3.092, 3.032, 2.974], "charge_+1": {"change_in_formation_energy_meV": [69, 0, -72], "the_same_at_the_conduction_band_meV": [129, 0, -130], "mean_distance_from_F_to_its_1_nearest_Zn_Å": [2.146, 2.176, 2.207]}}, "biaxial_strain_on_(0 0 1)": {"strain_%": [-2.0, -1.0, 0.0, 1.0, 2.0], "stress_GPa": [-5.47, -2.64, 0.0, 2.47, 4.77], "volume_change_per_unit_strain": 0.71, "band_gap_eV": [3.303, 3.166, 3.032, 2.904, 2.783], "rise_of_the_valence_top_beyond_its_mean_slope_meV": [0, 0, 0, -1, -5], "charge_+1": {"change_in_formation_energy_meV": [-104, -50, 0, 46, 87], "the_same_at_the_conduction_band_meV": [166, 83, 0, -82, -162], "mean_distance_from_F_to_its_1_nearest_Zn_Å": [2.277, 2.218, 2.176, 2.141, 2.113]}}, "uniaxial_stress_along_[1 0 0]": {"strain_%": [-1.0, 0.0, 1.0], "stress_GPa": [-1.73, 0.0, 1.7], "volume_change_per_unit_strain": 0.24, "band_gap_eV": [3.063, 3.032, 3.002], "charge_+1": {"change_in_formation_energy_meV": [-8, 0, 7], "the_same_at_the_conduction_band_meV": [22, 0, -23], "mean_distance_from_F_to_its_1_nearest_Zn_Å": [2.188, 2.176, 2.161]}}}, "run_times": ["HSE06 relaxation and search for lower states of the perfect supercell, in the DFT code (168 atoms): 39 s on one H100.", "HSE06 relaxation and search for lower states, in the DFT code (168 atoms): 39 s on one H200.", "HSE06 relaxations and searches for lower states under strain of the perfect supercell, in the DFT code, 3 runs (168 atoms): 62 to 110 s each on one H200.", "HSE06 relaxations and searches for lower states under strain, in the DFT code (168 atoms): 237 s on one H200.", "DD-r²SCAN relaxation and search for lower states of the perfect supercell, in the DFT code (168 atoms): 48 s on one H200.", "DD-r²SCAN relaxation and search for lower states, in the DFT code (168 atoms): 48 s on one H200.", "r²SCAN relaxation and search for lower states of the perfect supercell, in the DFT code (168 atoms): 88 s on 16 vCPUs (AMD EPYC).", "r²SCAN relaxation and search for lower states, in the DFT code (168 atoms): 79 s on 16 vCPUs (AMD EPYC)."]}